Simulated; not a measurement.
{"title": "Diffusion of Sb through Ti₃SiC₂, as an interstitial", "series": ["Guests in Ti₃SiC₂, between the sites", "Sb in conducting carbides, between the sites"], "method": "Plane-wave PAW DFT in our DFT code, in a neutral periodic cell of the ideal crystal, of fixed size, at 0 K, with no zero-point energy or spin–orbit coupling. The learned potential PET-OMat-S 1.0 proposed starting structures, and gives none of the values. r²SCAN relaxed them with quicker settings: a 2×2×2 k-mesh, a smearing of 0.2 eV, coarser grids, larger cores for a host's late metals, and plane waves that fade out around 390 eV. r²SCAN's energies are single points at those structures, on a 6×6×4 mesh (interpolated from a coarser one) with that cutoff at 390 eV and a search for lower electronic and magnetic states, and are extrapolated from a smearing of 0.1 eV to none. PBEsol, RPBE and optB86b-vdW gave single points on the coarse mesh, with spin only where r²SCAN has moments and with those structures stretched to each one's own lattice, and take r²SCAN's correction for the mesh.", "search": "The potential found 28 forms and tried 110 paths between them. r²SCAN then made 35 relaxations, screened the saddles that could matter by single points, and made 45 climbing-image elastic bands, from bent starts. No saddle's vibrations were calculated. The search lets the guest push out a host atom that stays near, but adds no other defect to the ideal crystal. This is diffusion through the perfect lattice, while in a real film grain boundaries are often much faster.", "definitions": "The migration barrier is the highest saddle of the lowest path found on which the guest can travel without end, over the defect's lowest form. The highest saddle over the guest's own element is the solution energy plus the barrier. The guest comes from rhombohedral Sb. The host's formation energy takes its carbon from diamond. A relaxation volume is by how much the defect would swell the crystal at a fixed shape (which the bulk modulus also assumes), and directions are on the conventional cell's three axes.", "known_errors": "Interstitials' barriers in compounds haven't been checked against measurements. In tests, a final mesh 1.6 times as dense moved 9 barriers by 0.01 eV on average (0.4% of their size, and 0.03 eV at most), and 21 vacancies' formation energies by 0.03 eV on average (1.4% of their size, and 0.13 eV at most). Cells of twice the size moved 14 barriers by 0.09 eV on average (3.0% of their size, and 0.39 eV at most), and 12 vacancies' formation energies by 0.07 eV on average (2.3% of their size, and 0.29 eV at most). VASP in our DFT code's place moved 7 barriers by 0.01 eV on average (0.3% of their size, and 0.02 eV at most), and 4 vacancies' formation energies by 0.01 eV on average (0.3% of their size, and 0.02 eV at most). The search can miss a lower path or form. Of 53 routes that a test searched again, twice as hard and with other potentials, 4 ended with a saddle or a resting form over 0.1 eV lower, and 2 with one that much higher, by up to 23% of the barrier. ", "doubts": ["Some of these results are doubtful; see the notes after them."], "host": {"name": "Ti₃SiC₂", "structure": "layered MAX phase", "space_group": "P6_3/mmc (194)", "r²SCAN lattice constants, Å": [3.067, 3.067, 17.681], "r²SCAN bulk modulus, GPa": 193, "supercell": "192 sites, at least 12.27 Å from their images", "formation energy, eV per atom": {"r²SCAN": -0.97, "PBEsol": -0.93, "RPBE": -0.86, "optB86b-vdW": -0.93}, "r²SCAN mean Bader charges, e": {"Ti": 1.62, "Si": -1.04, "C": -1.92}}, "values": {"migration barrier, eV": {"r²SCAN": 1.6, "PBEsol": 1.63, "RPBE": 1.52, "optB86b-vdW": 1.61}, "solution energy, eV": {"r²SCAN": 1.45, "PBEsol": 1.32, "RPBE": 1.54, "optB86b-vdW": 1.57}, "highest saddle over the guest's own element, eV": {"r²SCAN": 3.05, "PBEsol": 2.95, "RPBE": 3.06, "optB86b-vdW": 3.19}, "directions": "That barrier is for travel within the (0 0 1) plane or any equivalent. No way in all three dimensions was established.", "agreement": "r²SCAN, PBEsol, RPBE and optB86b-vdW put the migration barrier from 1.52 to 1.63 eV, a spread of 7% of r²SCAN's value."}, "rates": {"about": "Each is log₁₀ of a rate in s⁻¹, as ν exp(−E/kT) with that functional's energy. ν is 1.9 THz, the frequency in a sine-shaped well of the limiting hop's r²SCAN height, length and mass. That leaves out the entropy and the number of equivalent hops, which can add two or more decades, and an error of 0.1 eV is 0.75 decades at 400 °C.", "one interstitial's passages over the highest saddle": {"100 °C": {"r²SCAN": -9.3, "PBEsol": -9.8, "RPBE": -8.3, "optB86b-vdW": -9.5}, "400 °C": {"r²SCAN": 0.3, "PBEsol": 0.1, "RPBE": 0.9, "optB86b-vdW": 0.2}, "800 °C": {"r²SCAN": 4.8, "PBEsol": 4.6, "RPBE": 5.1, "optB86b-vdW": 4.7}}}, "the lowest form, in r²SCAN": {"form": "The guest is on a site of Si, 0.05 Å from its centre. Empty or shared site: Si (3.0 Å from the guest). An atom of Si (3.3 Å from the guest) lies off the sites, 2.37 Å from an atom of Si. An atom of Si (4.1 Å from the guest) lies off the sites, 2.36 Å from an atom of Si.", "guest's nearest atoms' distances, Å": {"Ti": [2.74, 2.74, 2.75, 2.75, 2.79, 2.79], "Si": [3.13, 3.15, 3.17, 3.2, 3.27, 3.4]}, "guest's Bader charge, e": -0.94, "guest's Bader volume, Å³": 25.6, "guest's moment, μB": 0.0, "relaxation volume, Å³": 16.4, "atoms around the guest (x y z from it, Å)": "Ti -0.05 -1.79 2.07; Ti -0.05 -1.79 -2.07; Ti 1.49 0.96 2.10; Ti 1.49 0.96 -2.10; Ti -1.61 0.93 -2.07; Ti -1.61 0.93 2.07; Si 1.43 -2.79 0.00; Si -3.15 0.06 0.00; Si -1.62 -2.72 0.00; Si -1.70 2.71 0.00; Si 2.94 1.43 0.00; Si 1.30 3.14 0.00"}, "the highest saddle, in r²SCAN": {"on a hop in which": "an atom of Si moves 3.31 Å, an atom of Si moves 3.31 Å, the guest moves 3.08 Å, an atom of Si moves 1.92 Å, an atom of Si moves 1.92 Å and an atom of Si moves 1.23 Å", "guest's nearest atoms' distances, Å": {"Ti": [2.58, 2.58, 2.89, 2.89, 2.9, 2.9], "Si": [2.66, 2.66, 2.67, 3.12], "C": [3.23, 3.23]}, "guest's Bader charge, e": -0.77, "guest's Bader volume, Å³": 23.1, "guest's moment, μB": 0.0, "relaxation volume, Å³": 19.9, "atoms around the guest (x y z from it, Å)": "Ti 1.17 -0.68 2.20; Ti 1.17 -0.68 -2.20; Si 1.18 2.39 0.00; Si -1.48 -2.22 0.00; Si -2.32 1.33 0.00; Ti -0.43 2.02 -2.03; Ti -0.43 2.02 2.03; Ti -1.97 -0.64 -2.03; Ti -1.97 -0.64 2.03; Si 2.70 -1.56 0.00; C -0.42 0.24 -3.19; C -0.42 0.24 3.19"}, "path": {"about": "Energies here are r²SCAN's with the quicker settings, over form A, which is the lowest with the final ones. These hops can be repeated without end, and each round advances the guest by 3.07 Å along [1 1 0] on average.", "forms": {"A": {"energy, eV": 0.0, "form": "The guest is on a site of Si, 0.05 Å from its centre. Empty or shared site: Si (3.0 Å from the guest). An atom of Si (3.3 Å from the guest) lies off the sites, 2.37 Å from an atom of Si. An atom of Si (4.1 Å from the guest) lies off the sites, 2.36 Å from an atom of Si."}}, "hops": [{"from": "A", "to": "A", "in which": "an atom of Si moves 3.31 Å, an atom of Si moves 3.31 Å, the guest moves 3.08 Å, an atom of Si moves 1.92 Å, an atom of Si moves 1.92 Å and an atom of Si moves 1.23 Å", "top, eV": 1.58}, {"from": "A", "to": "A", "in which": "an atom of Si moves 1.93 Å, an atom of Si moves 1.93 Å, an atom of Si moves 1.29 Å and an atom of Si moves 1.29 Å", "top, eV": 0.15}]}, "notes_on_the_results": {"doubts": ["The search stopped with hops still untried that might give a lower path."]}, "run_times": ["r²SCAN relaxation of the perfect supercell, in our DFT code (192 atoms): 189 s on 16 vCPUs (AMD EPYC).", "r²SCAN single points at the full cutoff, on the fine mesh with a search for lower electronic states, and on the coarse mesh, in our DFT code (192 atoms): 1,131 s on 32 vCPUs (AMD EPYC).", "single points in PBEsol, RPBE, optB86b-vdW, in our DFT code (192 atoms): 349 s on 8 vCPUs (AMD EPYC).", "relaxations of a reference crystal or molecule in each functional, in our DFT code, 10 runs (2 to 12 atoms): 4 to 56 s each on 8 vCPUs (AMD EPYC).", "a search for forms and paths with the learned potential PET-OMat-S 1.0, which only proposes structures, 2 runs (193 atoms): 2,368 to 2,674 s each on 8 vCPUs (Intel Xeon).", "a stretch of the search for the lowest path, which is many r²SCAN relaxations and elastic bands, in our DFT code (193 atoms): 2,616 s on one H100.", "r²SCAN single points at the full cutoff, on the fine mesh with a search for lower electronic states, and on the coarse mesh, in our DFT code, 2 runs (193 atoms): 53 to 55 s each on one H100.", "single points in PBEsol, RPBE, optB86b-vdW, in our DFT code (193 atoms): 27 s on one H100."]}